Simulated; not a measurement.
{"material": "P-4m2 AlInAs₂(001) [zincblende (100)] on P4/nmm PrOCl(001)", "family": "junctions of semiconductors and insulators", "design": {"substrate": "PrOCl", "film": "AlInAs2", "fit": 1}, "method": "One abrupt interface between two stoichiometric slabs in vacuum, at 0 K, with the film strained to the substrate. Indices are on the axes of each space group's standard setting. Each crystal was relaxed beforehand in r²SCAN+rVV10 in VASP. The learned potential PET-MAD ranked its faces and endings, and with D3 chose the arrangement, and but for magnetic metals and some other magnets set the film's thinning and inner displacements and each slab's far face, which DFT holds as they are. r²SCAN+rVV10 in our DFT code (PAW, 480 eV, dipole correction) relaxed up to 6 Å on each side of the interface, and the same atoms of each slab alone, for up to three pairs of endings. The values are those of the pair with the highest work of separation less the cost of its two cuts, which is the potential's less what the bare slabs gain in DFT. Band edges are those of the unstrained bulk crystals in HSE06, plus any spin–orbit shift from r²SCAN in VASP, lined up by the atoms' potentials in each slab's middle, and followed to the interface along any field there.", "check_against_measurements": {"summary": "The valence offsets were compared with published measurements on 103 pairs, whatever face was measured, and the conduction offsets on 40, many of them derived from measured gaps. They were 0.91 and 0.93 eV off (root mean square). Half of the valence offsets were within 0.38 eV, but 19 missed by over 1 eV, and the worst by 3.9 eV. Sorted afterwards, those with a face that is said to be made neutral by a partly filled plane, or with a warning of a field, did no better than predicting no change, and those with a gap of over 6 eV were about 1.2 eV off. The work and the dipole are unchecked. About a fifth of the library was added after this comparison: most of its magnets, ordered alloys and semimetals, every crystal of over 24 atoms, and those with Pr, Nd or a noble gas.", "properties": {"valence offset": {"bar": "missed, with a mean error in a change of 0.92 eV, against a bar of 0.35 and 1.76 for predicting no change", "least_change_taken_as_resolved": "0.95 eV"}, "conduction offset": {"bar": "missed, with a mean error in a change of 0.70 eV, against a bar of 0.35 and 1.42 for predicting no change", "least_change_taken_as_resolved": "0.95 eV"}}}, "warnings": ["Under this face, AlInAs₂'s ordered cell has planes with unlike shares of In and Al, where a random alloy's are alike. So its bare levels and the values belong to this ordering and ending, and needn't be the alloy's.", "The 4f electrons of Pr are held in the core, as for a trivalent atom, by pslibrary's PAW files with an added f projector that was set by agreement with VASP.", "In real PrOCl, 4f levels can lie inside this gap, which may then be narrower by over 1 eV, with a higher valence edge, and neither code has them.", "AlInAs₂ is a small ordered cell, which stands for a crystal whose mixed atoms are usually disordered. Its gap and band edges may differ from a random one's by a few tenths of an eV.", "Nothing tests how far the two crystals would react in time, or whether this interface could be grown. Other faces, endings or oxygen contents can give very different values."], "caution": "Some of these results are doubtful; see the notes after them.", "substrate": {"formula": "PrOCl", "space_group": "P4/nmm", "lattice_lengths_A": [4.068, 4.068, 6.804], "face": "(001)", "cells_in_the_ending": 1, "outer_planes_before_relaxing": "Cl, Pr at 1.3 Å, O₂ at 2.5 Å", "on_the_relaxed_bare_face": "each element's outermost atom lies at a depth of 0.0 Å for Cl, 1.4 Å for Pr and 2.6 Å for O", "hse06_gap_eV": 5.89, "r2scan_rvv10_gap_without_spin_orbit_coupling_eV": 4.99, "spin_orbit_coupling_included": true, "bare_ionisation_energy_eV": 7.98, "bare_electron_affinity_eV": 2.09}, "film": {"formula": "AlInAs2", "space_group": "P-4m2", "lattice_lengths_A": [4.14, 4.14, 5.898], "face": "(001)", "cells_in_the_ending": 2, "outer_planes_before_relaxing": "In, As₂ at 1.6 Å, Al₂ at 2.9 Å", "on_the_relaxed_bare_face": "each element's outermost atom lies at a depth of 0.0 Å for In, 0.3 Å for As and 1.8 Å for Al", "note": "The lattice lengths are the unstrained crystal's, and the bare levels the strained film's.", "hse06_gap_eV": 1.4, "r2scan_rvv10_gap_without_spin_orbit_coupling_eV": 1.22, "spin_orbit_coupling_included": true, "bare_ionisation_energy_eV": 4.79, "bare_electron_affinity_eV": 3.39}, "fit": "2 cells of AlInAs₂(001) on 2 of PrOCl(001), with [110] along [110], in 33.1 Å² and 68 atoms; the film is strained by −1.7% and −1.7% in the plane and +1.9% along its normal", "values": {"valence_offset_eV": 3.08, "conduction_offset_eV": -1.41, "work_of_separation_J_per_m2": 0.54, "shortest_distance_across_A": 2.89, "interface_dipole_eV": -0.11, "alignment": "straddling (type I), with the lower conduction edge in AlInAs₂ and the higher valence edge in AlInAs₂"}, "standard_errors": {}, "definitions": {"valence_offset_eV": "The film's valence edge less the substrate's.", "conduction_offset_eV": "The film's conduction edge less the substrate's.", "work_of_separation_J_per_m2": "The energy to part the interface into two relaxed slabs, with the film still strained.", "shortest_distance_across_A": "The shortest distance between an atom of the substrate and one of the film.", "interface_dipole_eV": "How far joining raises the film's levels against the substrate's, from where a common vacuum level puts them."}, "search": ["the learned potential PET-MAD, with D3's dispersion, relaxed 32 placings, and has a work of separation of 0.60 J/m² for this one", "PrOCl ends, before relaxing and in one cell of its face, in Cl, Pr at 1.3 Å, O₂ at 2.5 Å", "AlInAs₂(001) is made neutral by a partly filled outer plane, and ends, before relaxing and in 2 cells of its face, in In, As₂ at 1.6 Å, Al₂ at 2.9 Å", "AlInAs₂'s indices are on its ordered cell's axes, and its (001) is the (100) face of its parent zincblende", "the potential has no spin, and was given La in place of Pr"], "other_endings": [], "bonding": "shortest distance across 2.89 Å (In–Cl, the film's atom first); contacts within 1.17 times their covalent radii and 0.7 Å of both atoms' shortest: none", "structure": {"cell_A": [[4.068, 4.068, 0.0], [-4.068, 4.068, 0.0], [0.0, 0.0, 56.0]], "symbols": "Cl Pr O O Pr Cl Cl Pr O O Pr Cl Cl Pr O O Pr Cl Cl Pr O O Pr Cl Cl Pr O O Pr Cl Cl Pr O O Pr Cl In As As Al Al As As In In As As Al Al As As In In As As Al Al As As In In As As Al Al As As In", "substrate_atoms": 36, "positions_from_the_learned_potential_A": [[-2.03, 4.07, 6.71], [0.0, 2.03, 8.14], [-4.06, 4.07, 9.37], [-2.03, 6.1, 9.36], [-2.03, 4.07, 10.59], [0.0, 2.03, 11.96], [-2.03, 4.07, 13.71], [0.0, 2.03, 15.04], [0.0, 0.0, 16.24], [2.03, 2.03, 16.24], [-2.03, 4.07, 17.43], [0.0, 2.03, 18.76], [-2.03, 4.07, 20.51], [0.01, 2.03, 21.87], [-4.06, 4.07, 23.1], [-2.03, 6.1, 23.09], [-2.03, 4.06, 24.33], [0.1, 2.04, 25.65], [2.03, 4.07, 6.71], [0.0, 6.1, 8.14], [0.01, 4.07, 9.37], [-2.03, 2.03, 9.36], [2.04, 4.07, 10.59], [0.0, 6.1, 11.96], [2.03, 4.07, 13.71], [0.0, 6.1, 15.04], [0.0, 4.07, 16.24], [2.03, 6.1, 16.24], [2.03, 4.07, 17.43], [0.0, 6.1, 18.76], [2.03, 4.07, 20.51], [-0.0, 6.1, 21.88], [0.0, 4.07, 23.11], [-2.03, 2.03, 23.12], [2.04, 4.08, 24.33], [-0.09, 6.1, 25.65], [2.04, 6.1, 49.29], [-0.42, 6.11, 49.04], [0.43, 2.04, 49.05], [0.0, 0.01, 47.6], [0.0, 4.08, 47.6], [-2.03, 4.06, 46.2], [2.04, 4.09, 46.2], [-2.03, 2.04, 44.57], [2.03, 2.04, 44.57], [0.0, 6.1, 42.94], [0.0, 2.04, 42.94], [-0.0, 0.0, 41.57], [-0.0, 4.07, 41.57], [-2.03, 4.07, 40.19], [2.03, 4.07, 40.19], [-2.03, 2.04, 38.57], [2.03, 2.04, 38.57], [0.0, 6.1, 36.94], [0.0, 2.04, 36.94], [-0.0, 0.0, 35.56], [-0.0, 4.07, 35.56], [-2.03, 4.07, 34.19], [2.03, 4.07, 34.19], [-2.03, 2.04, 32.56], [2.03, 2.04, 32.56], [-0.02, 6.1, 30.93], [0.03, 2.03, 30.93], [4.07, 4.07, 29.54], [-0.0, 4.07, 29.54], [-2.04, 3.65, 28.12], [2.03, 4.5, 28.12], [-2.03, 6.11, 27.81]], "relaxed_positions_A": [[-2.03, 4.07, 6.71], [0.0, 2.03, 8.14], [-4.06, 4.07, 9.37], [-2.03, 6.1, 9.36], [-2.03, 4.07, 10.59], [0.0, 2.03, 11.96], [-2.03, 4.07, 13.71], [0.0, 2.03, 15.04], [0.0, 0.0, 16.24], [2.03, 2.03, 16.24], [-2.03, 4.07, 17.43], [0.0, 2.03, 18.76], [-2.03, 4.07, 20.51], [-0.0, 2.03, 21.85], [-4.07, 4.07, 23.05], [-2.03, 6.1, 23.03], [-2.03, 4.07, 24.26], [0.09, 2.03, 25.57], [2.03, 4.07, 6.71], [0.0, 6.1, 8.14], [0.01, 4.07, 9.37], [-2.03, 2.03, 9.36], [2.04, 4.07, 10.59], [0.0, 6.1, 11.96], [2.03, 4.07, 13.71], [0.0, 6.1, 15.04], [0.0, 4.07, 16.24], [2.03, 6.1, 16.24], [2.03, 4.07, 17.43], [0.0, 6.1, 18.76], [2.03, 4.07, 20.51], [0.0, 6.1, 21.85], [0.0, 4.07, 23.05], [-2.03, 2.03, 23.08], [2.03, 4.07, 24.26], [-0.09, 6.1, 25.58], [2.04, 6.09, 49.23], [-0.42, 6.11, 48.98], [0.43, 2.04, 48.99], [0.0, 0.0, 47.54], [0.0, 4.07, 47.54], [-2.03, 4.05, 46.14], [2.04, 4.09, 46.14], [-2.03, 2.04, 44.51], [2.03, 2.04, 44.51], [0.0, 6.1, 42.88], [0.0, 2.03, 42.88], [-0.0, -0.0, 41.51], [-0.0, 4.07, 41.51], [-2.03, 4.07, 40.13], [2.03, 4.07, 40.13], [-2.03, 2.04, 38.51], [2.03, 2.04, 38.51], [0.0, 6.1, 36.88], [0.0, 2.03, 36.88], [-0.0, -0.0, 35.5], [-0.0, 4.07, 35.5], [-2.03, 4.07, 34.13], [2.03, 4.07, 34.13], [-2.03, 2.04, 32.5], [2.03, 2.04, 32.5], [-0.02, 6.1, 30.88], [0.02, 2.04, 30.88], [4.07, 4.07, 29.48], [-0.0, 4.07, 29.48], [-2.04, 3.65, 28.04], [2.03, 4.49, 28.04], [-2.04, 6.1, 27.72]], "largest_force_eV_per_A": 0.026}, "notes_on_the_results": {"warnings": ["AlInAs₂'s bare levels, and so the dipole, are those of its partly filled plane, and may be far from a real surface's. So may the line-up, where the crystals hardly bond.", "The joined cell has rearranged, moving an atom of In in AlInAs₂ by 1.2 Å, and another search could end elsewhere.", "Alone, the slab of AlInAs₂ has rearranged, moving an atom of In by 1.2 Å, much as in the joined cell. Its bare levels are that slab's, and the work is measured against it."]}, "run_times": ["structure search with the learned potential PET-MAD and D3 (68 atoms): 117 s on 16 vCPUs (Intel Xeon).", "r²SCAN+rVV10 potentials and edges of a bulk crystal in our DFT code, 2 runs (4 to 6 atoms): 4 to 6 s each on 16 vCPUs (AMD EPYC).", "HSE06 band edges of a bulk crystal in our DFT code (6 atoms): 62 s on 16 vCPUs (AMD EPYC).", "HSE06 band edges of a bulk crystal in our DFT code (4 atoms): 7 s on 16 vCPUs (AMD EPYC).", "r²SCAN+rVV10 relaxation of a slab in our DFT code, 3 runs (32 to 68 atoms): 71 to 278 s each on 16 vCPUs (Intel Xeon).", "r²SCAN+rVV10 single point of a slab in our DFT code, 3 runs (32 to 68 atoms): 46 to 74 s each on 16 vCPUs (Intel Xeon)."]}